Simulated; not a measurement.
{"formula": "Ti2V3Ni", "space_group": "R-3m", "property": "plasma frequency and Fermi velocity", "method": {"name": "r²SCAN", "program": "The DFT code and BoltzTraP2 26.3.1", "known_error": "In our tests on 28 metals, its plasma frequencies missed the measured ones by 13% in the median and were mostly too high, most of all in the magnets Fe and FeSn, at 1.7 and 2.6 times the measured."}, "notes": ["BoltzTraP2 interpolated the bands from 670 irreducible k-points. The sums over the Fermi surface are at 300 K, without spin–orbit coupling. The plasma frequency is Drude's, unscreened. All electrons are taken to have one mean free path λ, which isn't calculated. Correlations that make electrons heavier are left out."], "structure": {"cell": {"a": 4.856, "c": 12.407}, "sites": [["Ti", "6c", 0, 0, 0.3723], ["V", "9d", 0.5, 0, 0.5], ["Ni", "3a", 0, 0, 0]], "relaxed_in": "r²SCAN", "starting_structure": "a guess, made by putting other elements into a known structure and scaling its cell"}, "values": {"plasma_frequency_eV": 3.13, "rms_fermi_velocity_1e5_m_per_s": 2.47, "resistivity_times_mean_free_path_1e-16_ohm_m2": 13.5, "lowest_plasma_frequency_eV": 2.62, "highest_plasma_frequency_eV": 3.36, "resistivity_times_mean_free_path_along_best_axis_1e-16_ohm_m2": 12.1, "resistivity_times_mean_free_path_along_worst_axis_1e-16_ohm_m2": 17.5}, "ground_state": {"method": "r²SCAN", "program": "dft", "energy_above_hull_meV_per_atom": 18, "magnetic_order": "none"}, "notes_on_the_results": {"notes": ["The plasma frequency is 3.36 eV in the ab plane and 2.62 along c, with a root mean square of 3.13. On their own k-mesh, these sums have 0.87 states per eV and atom at the Fermi level.", "The resistivity times λ is 12.1 × 10⁻¹⁶ Ω m² in the ab plane and 17.5 along c, with a harmonic mean of 13.5."]}, "run_times": {"this_property": ["r²SCAN single point with band energies, 4 runs (6 atoms, 8×8×8 k-mesh): from 13 s (bands at 111 k-points) to 21 s (bands at 320 k-points) on 4 vCPUs (AMD EPYC), summing to 70 s.", "r²SCAN single point with band energies (6 atoms, 8×8×8 k-mesh, bands at 670 k-points): 10 s on 16 vCPUs (AMD EPYC).", "BoltzTraP2, band interpolation and Boltzmann transport, 3 runs (6 atoms, 7 bands): from 6 s (111 irreducible k-points) to 7 s (670 irreducible k-points) on 4 vCPUs (AMD EPYC), summing to 19 s.", "Together these used 8.6 vCPU-minutes."]}}